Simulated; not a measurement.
{"series": "Adsorption of the hydrogen halides on α-cristobalite SiO₂(101) with 4.9 Cl per nm²", "what_changes": "the halogen", "about": "These values are gathered from the members' own records, and the series may have further members that aren't given here. A pair of members is compared in the methods that have both. The methods disagree on it if two put it in opposite orders, each by more than any stated margin, and it's otherwise too close to tell if one is within that margin. Signs are counted likewise. A percentage is null where the mean size is within the margin. Agreement between methods doesn't show that they're right.", "quantities": [{"quantity": "adsorption energy, in eV", "methods_and_checks": ["Plane-wave PAW DFT, with one adsorbate in a periodic slab's cell. A learned potential proposed the poses, r²SCAN+rVV10 relaxed the best, and the other functionals took its lowest structure, which they relaxed again on metals and left as it was elsewhere, so another form may be lower in them. Each value is for the lowest structure found in which the adsorbate stays whole, counted from the clean slab and the free adsorbate, and is negative for binding. A member that reacted in every start, or in effect in its lowest structure, is missing. Reactions weren't searched for and no barrier was calculated, so a member with no remark on a lower product may be only metastable too. Members can also differ in their cell, as each one's coverage shows, and unlike surfaces in their slab's thickness and in how fully they're ended."], "members": [{"member": "HF", "note": "0.6 per nm²; hydrogen-bonded; its class is unchecked against measurements", "r²SCAN+rVV10": -0.28, "rev-vdW-DF2": -0.2, "RPBE-D3": -0.15, "HSE06-D3": -0.18, "ωB97M-V": -0.24}, {"member": "HCl", "note": "0.6 per nm²; hydrogen-bonded; its class is unchecked against measurements", "r²SCAN+rVV10": -0.19, "rev-vdW-DF2": -0.15, "RPBE-D3": -0.14, "HSE06-D3": -0.2, "ωB97M-V": -0.19}, {"member": "HBr", "note": "0.6 per nm²; no bond to the surface; its class is unchecked against measurements", "r²SCAN+rVV10": -0.18, "rev-vdW-DF2": -0.14, "RPBE-D3": -0.13, "HSE06-D3": -0.21, "ωB97M-V": -0.2}], "agreement": {"margin": 0.05, "all methods": {"on_each_member's_sign": {"agree": 3, "disagree": 0}, "on_each_pair's_order": {"agree": 0, "disagree": 0, "too_close_to_tell": 3}}, "rev-vdW-DF2 against r²SCAN+rVV10": {"on_each_member's_sign": {"agree": 3, "disagree": 0}, "on_each_pair's_order": {"agree": 1, "disagree": 0, "too_close_to_tell": 2}, "mean_difference": 0.0533, "mean_absolute_difference_as_percent_of_the_mean_size": 24.6, "mean_absolute_difference_in_changes_between_members_as_percent_of_their_mean_size": 40.0}, "RPBE-D3 against r²SCAN+rVV10": {"on_each_member's_sign": {"agree": 3, "disagree": 0}, "on_each_pair's_order": {"agree": 0, "disagree": 0, "too_close_to_tell": 3}, "mean_difference": 0.0767, "mean_absolute_difference_as_percent_of_the_mean_size": 35.4, "mean_absolute_difference_in_changes_between_members_as_percent_of_their_mean_size": 80.0}, "HSE06-D3 against r²SCAN+rVV10": {"on_each_member's_sign": {"agree": 3, "disagree": 0}, "on_each_pair's_order": {"agree": 0, "disagree": 0, "too_close_to_tell": 3}, "mean_difference": 0.02, "mean_absolute_difference_as_percent_of_the_mean_size": 21.5, "mean_absolute_difference_in_changes_between_members_as_percent_of_their_mean_size": 130.0}, "ωB97M-V against r²SCAN+rVV10": {"on_each_member's_sign": {"agree": 3, "disagree": 0}, "on_each_pair's_order": {"agree": 0, "disagree": 0, "too_close_to_tell": 3}, "mean_difference": 0.00667, "mean_absolute_difference_as_percent_of_the_mean_size": 9.2, "mean_absolute_difference_in_changes_between_members_as_percent_of_their_mean_size": 60.0}}}]}